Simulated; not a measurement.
{"formula": "Bi14O16(SeO4)5", "space_group": "C2", "property": "elastic stiffness", "method": {"name": "r²SCAN, from the stresses under small strains with the atoms relaxed, at 0 K", "program": "dft", "known_error": "In our tests of r²SCAN on semiconductors and insulators without moments, the bulk modulus was typically 6% from the measured one (167 crystals), and the shear modulus 4%, mostly too high (57)."}, "notes": ["The values leave out spin–orbit coupling.", "The remaining notes are on the crystal's structure and ground state.", "With spin–orbit coupling a gap in r²SCAN is usually too narrow, so it needn't be nearer the real one than the gap without."], "caution": "Some of these results are doubtful; see the notes after them.", "values": {"bulk_modulus_GPa": null, "shear_modulus_GPa": null, "young_modulus_GPa": null, "poisson_ratio": null, "elastically_stable": null, "elastic_constants_GPa": null, "density_g_per_cm3": 7.91}, "structure": {"cell": {"a": 35.095, "b": 5.72, "c": 8.316, "beta": 101.44}, "sites": [["Bi", "4c", 0.0262, 0.0028, 0.3217], ["Bi", "4c", 0.0513, 0.499, 0.6129], ["Bi", "4c", 0.1021, 0.4945, 0.2621], ["Bi", "4c", 0.1314, 0.9895, 0.5538], ["Bi", "4c", 0.1788, 0.0031, 0.2172], ["Bi", "4c", 0.2107, 0.5707, 0.5323], ["Bi", "4c", 0.2441, 0, 0.8178], ["Se", "2a", 0, 0.4949, 0], ["Se", "4c", 0.0796, 0.0038, 0.938], ["Se", "4c", 0.1682, 0.5238, 0.893], ["O", "2b", 0, 0.2317, 0.5], ["O", "2b", 0, 0.7249, 0.5], ["O", "4c", 0.0132, 0.3366, 0.8538], ["O", "4c", 0.0356, 0.6575, 0.1016], ["O", "4c", 0.0443, 0.8658, 0.8116], ["O", "4c", 0.0669, 0.1319, 0.0991], ["O", "4c", 0.0732, 0.2731, 0.4307], ["O", "4c", 0.0778, 0.7592, 0.4444], ["O", "4c", 0.0967, 0.1939, 0.823], ["O", "4c", 0.1139, 0.8183, 0.0203], ["O", "4c", 0.1344, 0.5819, 0.7304], ["O", "4c", 0.1479, 0.2227, 0.3695], ["O", "4c", 0.1519, 0.7395, 0.3828], ["O", "4c", 0.1575, 0.4089, 0.0602], ["O", "4c", 0.1938, 0.7643, 0.9525], ["O", "4c", 0.1997, 0.9244, 0.6181], ["O", "4c", 0.1992, 0.3426, 0.8296], ["O", "4c", 0.2295, 0.7376, 0.3308], ["O", "4c", 0.232, 0.2197, 0.3066]], "relaxed_in": "r²SCAN", "starting_structure": "a guess, made by putting other elements into another crystal's structure, and relaxing or resizing it with learned potentials"}, "ground_state": {"method": "r²SCAN", "program": "dft", "energy_above_hull_meV_per_atom": 0, "magnetic_order": "none"}, "notes_on_the_results": {"notes": ["A strain of about 1% moves atoms by up to 0.17 Å, too far for the stresses to be taken as linear in it, so there are no reliable elastic constants. The crystal is very soft along that motion, or unstable. Atoms of the site O17, counting that element's sites in the structure's order, move furthest, one of them roughly along [121], under the strain ε₅ = +1.5%, ε₆ = −1.5% (x along a and y in the plane of a and b).", "A linear fit to the stresses all the same gives, in GPa, C₁₁ = 134, C₁₂ = 51.9, C₁₃ = 56.6, C₂₂ = 126, C₂₃ = 54.7, C₃₃ = 106, C₄₄ = 32.3, C₅₅ = 36.9, C₆₆ = 27.9, C₁₅ = 7.9, C₂₅ = −2.3, C₃₅ = 5.8, C₄₆ = −0.8 (atoms relaxed under strains of about 1%, x along a and y in the plane of a and b). Hill's mean of those gives a bulk modulus of 76.5 GPa and a shear modulus of 32.5 GPa. These numbers may be far off, and don't count as results.", "The remaining notes are on the crystal's structure and ground state.", "The ground state's band edges weren't searched for again with spin–orbit coupling, so its gap with that may be too wide.", "Without spin–orbit coupling, a wide gap in r²SCAN of an oxide of Bi is typically within about 10% of the measured edge of absorption."]}, "run_times": {"this_property": ["r²SCAN relaxation in a fixed cell for the elastic constants, 8 runs (55 atoms, 25 k-points): from 2.3 min (9 steps) to 4.2 min (10 steps) on 16 vCPUs (AMD EPYC), summing to 26 min."]}}